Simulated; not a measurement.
{"formula": "Y7Hf", "space_group": "Fm-3m", "property": "orbital make-up of the electronic states", "method": {"name": "r²SCAN, with Löwdin's projections of the states", "program": "our DFT code", "known_error": "In our tests on 61 crystals, our DFT code and VASP agreed within 0.05 eV on a centre and 1 point on a share nine times in ten, but another choice of orbitals often changes a share by 10 to 60% of itself, and typically moves a centre by 0.1 eV, or by 0.3 for an early metal's d and 0.7 for a metal's p."}, "notes": ["Our DFT code projects the states on free atoms' orbitals, made orthogonal by Löwdin's method, and our own script averages over energy, so counts and shares are approximate.", "A shell's centre is the mean energy of the middle 80% of its filled states, over all its element's atoms, and its marks are the means around their 10% and 90% points. Its count includes its share of the bonds, so a formally empty shell has one too.", "Energies are from the Fermi level, and states are counted down to −17 eV. A shell may have gaps between its marks, so its centre is a mean and needn't be a level. Weight in a distant band can pull a mark far out, and the centre too.", "Densities of states are of both spins, and are converged to about 5%, except beside narrow peaks and in dips. Those at the Fermi level are averaged over about 0.1 eV, so beside a steep edge they take in its tail.", "The rest of the states lies in shells that aren't named, such as most elements' outer s, or in no orbital, as between the atoms. Most metals' empty p shells aren't projected on, so their neighbours' counts and shares take in part of that weight.", "The d shell of Y is wide enough to take in part of the neighbours' states, so its weight in the filled states and at the Fermi level can be too high.", "These states are calculated without spin–orbit coupling, which would split Hf 5d."], "caution": "The crystal's structure or ground state is in some doubt; see the notes after the results.", "values": {"filled_shells": {"Y 4d": {"electrons_per_atom": 2.1, "centre_eV": -1.01, "lower_mark_eV": -2.2, "upper_mark_eV": -0.2}, "Hf 5d": {"electrons_per_atom": 2.8, "centre_eV": -0.92, "lower_mark_eV": -2.0, "upper_mark_eV": -0.2}}, "states_at_the_fermi_level_per_eV_per_atom": 1.22, "mean_states_per_eV_per_atom_in_ranges_from_the_fermi_level": {"−1.5 to 0 eV": 1.21, "−0.3 to 0 eV": 1.21, "0 to 0.3 eV": 1.27, "0 to 1.5 eV": 1.46}, "shares_at_the_fermi_level_percent": {"Y 4d": 72, "Hf 5d": 15, "the rest": 14}, "states_at_the_fermi_level_per_eV_per_atom_of_its_element": {"Y 4d": 1.0, "Hf 5d": 1.44}}, "structure": {"cell": {"a": 10.062}, "sites": [["Y", "4a", 0, 0, 0], ["Y", "24d", 0, 0.25, 0.25], ["Hf", "4b", 0.5, 0.5, 0.5]], "relaxed_in": "r²SCAN", "starting_structure": "a guess, made by putting other elements into a known structure and scaling its cell"}, "ground_state": {"method": "r²SCAN", "program": "our DFT code", "energy_above_hull_meV_per_atom": 154, "magnetic_order": "antiferromagnetic"}, "notes_on_the_results": {"notes": ["Within 1.5 eV of the Fermi level the density of states, per eV and atom and averaged over about 0.1 eV, is highest (1.73) at +0.95 eV. Within 1.5 eV of the Fermi level it is lowest (0.92) at −1.40 eV.", "The remaining notes are on the crystal's structure and ground state.", "Only some starts reach its moments, and DFT often gives such a metal moments that the real one lacks, so this one's may not be real.", "In its magnetic order, a distortion strains the crystal by up to 0.7%, which is averaged out in the structure that is given."]}, "run_times": {"this_property": ["Our DFT code, r²SCAN single point with density of states, 2 runs (16 atoms, 11×11×11 k-mesh for the density of states, spin-polarised): 4.3 min (9×9×9 k-mesh) and 7.8 min (6×6×6 k-mesh) on 16 vCPUs (AMD EPYC).", "Our DFT code, r²SCAN single point with density of states (16 atoms, 9×9×9 k-mesh, 11×11×11 k-mesh for the density of states, spin-polarised): 5.2 min on 32 vCPUs (AMD EPYC).", "Our DFT code, r²SCAN single point with density of states, with its SCF unconverged (16 atoms, 9×9×9 k-mesh, 11×11×11 k-mesh for the density of states, spin-polarised): 7.4 min on 16 vCPUs (AMD EPYC).", "Together these used 7.9 vCPU-hours."]}}